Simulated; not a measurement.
{"subject": "Segregation of P to the Σ13 (31-40)[0001] symmetric tilt boundary of Ru (hcp)", "series": ["Guests at the Σ13 (31-40)[0001] symmetric tilt boundary of Ru (hcp), in which the guest changes", "P at the grain boundaries of Ru (hcp), in which the boundary changes", "P at the Σ13 (31-40)[0001] symmetric tilt boundary of hcp metals, in which the host changes"], "method": "Plane-wave PAW r²SCAN, at a cutoff of 450 eV, with no spin–orbit coupling, zero-point energy or entropy. The periodic cell has 144 sites and one guest for every 0.83 nm² of the boundary, 8.5 Å from its images. Its size is fixed, and its second boundary, whose atoms are held, is 12.0 Å away. The learned potential PET-MAD proposed forms at the boundary from 67 starts. r²SCAN relaxed 7 of those forms, mostly the likeliest to be lowest. The perfect crystal, in a cell of 96 sites, was searched likewise. The starts had the guest both on sites and in holes, and an atom that it replaces goes to the perfect crystal. A guest beside a vacancy wasn't tried, and a large one may lie lower there. Relaxations ran to 0.015 eV/Å, looser than the program's default, on 5 k-points with a Gaussian smearing of 0.25 eV. Each energy is a single point on 30 k-points, at a smearing of 0.15 eV, with a search for lower electronic states, extrapolated to no smearing. In those the program solves a few k-points and interpolates to the rest, which isn't its default, and the search's trials take a coarser mesh. The other cells' meshes are about as dense. The other methods are such single points on r²SCAN's lowest structures, scaled to their own volume of Ru: PBEsol (360 eV, lengths × 0.9954) and RPBE (360 eV, lengths × 1.0116). Neighbours are an element's atoms up to 1.25 times as far as its nearest. A segregation energy is a form's energy less that of the guest's lowest form in the perfect crystal, so a negative one means that the boundary binds it. Whether the guest would dissolve or precipitate isn't tested.", "known_errors": "In our tests on 14 cases in metals, twice the area moved the lowest segregation energy by 0.04 eV on average (6% of the mean size, and at most 0.20 eV), and the change in the work of separation by 0.05 eV on average (5% of the mean size, and at most 0.39 eV). Harder searches on other potentials found a form over 0.05 eV lower, in the bulk or at the boundary, in none of 40 random cases, and on the faces in 1 of 40.", "lab_check": "This sort missed its lab check, of segregation energies in metals. Differences between guests' enthalpies in one metal were off by 0.43 eV, or 139% of their measured size. The median of three of our higher-energy boundaries stood for a polycrystal. Ours is the lowest site's energy at 0 K, while a measurement is made hot, and averages over many sites.", "clean_boundary": {"method": "r²SCAN", "crystal": "hcp", "sigma": 13, "disorientation_deg": 27.8, "work_of_separation_J_m2": 5.06, "roomiest_hole_radius_A": 1.99, "roomiest_hole_radius_in_the_bulk_A": 1.89, "repeat_in_coincidence_cells": 1, "found_by": "A search of 13,219 trials on interatomic potentials, ranked by the learned PET-MAD, varied the grains' slide, the boundary's number of atoms and its repeat, at the crystal's composition. r²SCAN relaxed the lowest candidates, and this is the lowest of those that ended soundly, or the simplest that ties with it."}, "in_the_perfect_crystal": [{"form": "in place of Ru", "r²SCAN": {"site_without_the_guest": {"neighbours": "12 Ru at a mean 2.67 Å", "Voronoi_volume_A3": 13.5}, "guest_to_neighbours_A": {"Ru": [2.63, 2.63, 2.63, 2.63, 2.64, 2.64, 2.71, 2.71, 2.72, 2.72, 2.73, 2.73]}, "guest_Voronoi_volume_A3": 13.5, "largest_move_of_the_host_A": 0.02, "guest_Bader_charge_e": -0.37}}], "at_the_boundary": [{"form": "in place of Ru, 0.6 Å from the plane", "such_places_per_nm2": 4.81, "r²SCAN": {"site_without_the_guest": {"neighbours": "9 Ru at a mean 2.60 Å", "Voronoi_volume_A3": 13.9}, "guest_off_that_site_A": 0.35, "guest_to_neighbours_A": {"Ru": [2.34, 2.4, 2.49, 2.51, 2.51, 2.54, 2.58, 2.58, 2.6]}, "guest_Voronoi_volume_A3": 12.9, "largest_move_of_the_host_A": 0.31, "guest_Bader_charge_e": -0.34, "segregation_energy_eV": -2.24}}, {"form": "in place of Ru, 1.8 Å from the plane (the tightest site)", "such_places_per_nm2": 4.81, "r²SCAN": {"site_without_the_guest": {"neighbours": "11 Ru at a mean 2.64 Å", "Voronoi_volume_A3": 13.3}, "guest_to_neighbours_A": {"Ru": [2.31, 2.4, 2.46, 2.46, 2.48, 2.5, 2.82, 2.82]}, "guest_Voronoi_volume_A3": 13.0, "largest_move_of_the_host_A": 0.46, "guest_Bader_charge_e": -0.27, "segregation_energy_eV": -1.55}}, {"form": "interstitial, 0.7 Å from the plane", "such_places_per_nm2": 4.81, "r²SCAN": {"nearest_site_of_the_clean_cell_A": 1.78, "guest_to_neighbours_A": {"Ru": [2.15, 2.22, 2.26, 2.35, 2.38, 2.42, 2.67, 2.68]}, "guest_Voronoi_volume_A3": 11.1, "largest_move_of_the_host_A": 0.37, "guest_Bader_charge_e": -0.14, "segregation_energy_eV": -1.43}}, {"form": "interstitial, 1.9 Å from the plane", "such_places_per_nm2": 4.81, "r²SCAN": {"nearest_site_of_the_clean_cell_A": 1.0, "guest_to_neighbours_A": {"Ru": [2.15, 2.2, 2.32, 2.33, 2.43, 2.62]}, "guest_Voronoi_volume_A3": 12.0, "largest_move_of_the_host_A": 1.18, "guest_Bader_charge_e": -0.13, "segregation_energy_eV": -1.11}}, {"form": "in place of Ru, 0.7 Å from the plane", "such_places_per_nm2": 4.81, "r²SCAN": {"site_without_the_guest": {"neighbours": "11 Ru at a mean 2.66 Å", "Voronoi_volume_A3": 13.8}, "guest_to_neighbours_A": {"Ru": [2.42, 2.42, 2.54, 2.55, 2.6, 2.68, 2.68, 2.68, 2.72, 2.81, 2.81]}, "guest_Voronoi_volume_A3": 13.1, "largest_move_of_the_host_A": 0.38, "guest_Bader_charge_e": -0.32, "segregation_energy_eV": -0.98}}, {"form": "in place of Ru, 0.9 Å from the plane", "such_places_per_nm2": 4.81, "r²SCAN": {"site_without_the_guest": {"neighbours": "11 Ru at a mean 2.75 Å", "Voronoi_volume_A3": 14.9}, "guest_off_that_site_A": 0.37, "guest_to_neighbours_A": {"Ru": [2.36, 2.45, 2.48, 2.48, 2.54, 2.54, 2.61, 2.82]}, "guest_Voronoi_volume_A3": 13.9, "largest_move_of_the_host_A": 0.32, "guest_Bader_charge_e": -0.3, "segregation_energy_eV": -0.92}}, {"form": "in place of Ru, 0.7 Å from the plane (the roomiest site)", "such_places_per_nm2": 4.81, "r²SCAN": {"site_without_the_guest": {"neighbours": "13 Ru at a mean 2.85 Å", "Voronoi_volume_A3": 15.9}, "guest_off_that_site_A": 0.68, "guest_to_neighbours_A": {"Ru": [2.37, 2.43, 2.5, 2.5, 2.61, 2.64]}, "guest_Voronoi_volume_A3": 15.7, "largest_move_of_the_host_A": 0.2, "guest_Bader_charge_e": -0.26, "segregation_energy_eV": -0.33}}], "lowest_form": {"segregation_energy_eV": {"r²SCAN": -2.24, "PBEsol": -2.23, "RPBE": -2.09}, "agreement": "The methods agree on the sign. In r²SCAN, PBEsol and RPBE the boundary binds the guest. They span 0.15 eV, or 7% of the largest."}, "cohesion": {"method": "The cell is parted at the weakest cut that was found for the clean boundary (others may be as weak) by 13 Å of vacuum, with a dipole correction, and relaxed. The change in the work of separation is the guest's energy on the faces less that in its lowest form at the boundary (Rice and Wang's measure), so a positive one strengthens it and a negative one embrittles it. This is ideal brittle parting, with no plasticity, and it matters only as far as the guest gathers there. r²SCAN relaxed 3 of the potential's forms on the faces.", "lab_check": "This sort passed its lab check, of the sign of a guest's effect on cohesion in metals. Most of those measurements are loose, and the size of the change is unchecked.", "doubts": ["Some of these results are doubtful; see the notes after them."], "with_the_guest_in_its_lowest_form_on_or_just_under_either_face": {"form": "1.0 Å beyond the outermost plane of a face, with one Ru site left empty on the other face", "r²SCAN": {"site_without_the_guest": {"neighbours": "5 Ru at a mean 2.56 Å"}, "guest_to_neighbours_A": {"Ru": [2.35, 2.39, 2.4, 2.4]}, "largest_move_of_the_host_A": 0.14, "guest_Bader_charge_e": -0.35, "change_in_work_function_eV": 0.25, "segregation_energy_eV": -3.29}, "change_in_work_of_separation_eV_per_guest": {"r²SCAN": -1.05, "PBEsol": -0.88, "RPBE": -1.0}, "at_this_coverage": {"r²SCAN": {"J_m2": -0.2, "percent_of_the_clean_work": -4.0}}, "agreement": "The methods agree on the sign. In r²SCAN, PBEsol and RPBE it lowers the work of separation of the boundary. They span 0.17 eV, or 16% of the largest."}, "with_the_guest_left_where_that_cut_finds_it": "the same form", "notes_on_the_results": {"doubts": ["In r²SCAN and RPBE, on the faces, the cell without the guest is magnetic, which may be an artefact."]}}, "structure": {"about": "The lowest form at the boundary, relaxed in r²SCAN, in Å, from the guest outwards. The boundary is normal to z.", "cell": [[8.525, 0.0, 0.0], [4.262, 9.75, 0.0], [0.0, 0.0, 23.99]], "atoms": "P 0.00 0.00 0.00; Ru 0.00 0.68 2.24; Ru 0.00 -1.84 -1.54; Ru 0.00 0.91 -2.32; Ru -2.14 -0.27 -1.28; Ru 2.14 -0.27 -1.28; Ru 0.00 2.54 -0.02; Ru -2.16 -0.58 1.28; Ru 2.16 -0.58 1.28; Ru 0.00 -2.12 1.51; Ru -2.18 2.11 1.68; Ru 2.19 2.10 1.68; Ru -2.13 2.35 -1.80; Ru 2.13 2.35 -1.80; Ru -2.18 -2.93 -0.28; Ru 2.18 -2.93 -0.28; Ru 4.26 0.32 0.06; Ru 0.00 3.19 2.85; Ru 0.00 -1.01 -4.18; Ru -2.13 -2.15 -3.09; Ru 2.13 -2.15 -3.09; Ru 0.00 -1.29 4.17; Ru -2.11 0.21 3.83; Ru 2.11 0.21 3.83; Ru -2.13 0.50 -3.86; Ru 2.13 0.50 -3.86; Ru -2.13 -2.44 3.13; Ru 2.13 -2.44 3.13; Ru 0.00 3.47 -2.90; Ru 0.00 -4.39 -1.17; Ru -2.11 4.20 -0.01; Ru 2.11 4.20 -0.01; Ru 0.00 -4.56 1.20; Ru -4.26 -1.79 -1.56; Ru 4.26 0.60 2.46; Ru 4.26 0.91 -2.39; Ru -4.26 -2.06 1.52; Ru 4.26 2.75 -0.17; Ru 0.00 1.32 4.91; Ru 0.00 -3.61 -3.66; Ru 0.00 1.62 -4.93; Ru 0.00 -3.89 3.67; Ru 2.13 2.81 4.39; Ru -2.12 2.81 4.39; Ru -2.12 4.71 2.61; Ru 2.13 4.71 2.61; Ru -2.13 3.10 -4.41; Ru 2.13 3.10 -4.41; Ru -2.13 -4.75 -2.58; Ru 2.13 -4.75 -2.58; Ru 4.26 3.19 2.90; Ru -4.26 -1.00 -4.20; Ru -4.26 -1.29 4.21; Ru 4.26 3.48 -2.91; Ru -4.26 -4.40 -1.17; Ru -2.13 -1.39 -5.71; Ru 2.13 -1.39 -5.71; Ru -2.12 -1.69 5.70; Ru 2.12 -1.69 5.70; Ru -4.26 -4.51 1.20; Ru 4.26 1.33 4.96; Ru -4.26 -3.60 -3.66; Ru 4.26 1.63 -4.97; Ru 0.00 3.94 5.51; Ru 0.00 -0.26 -6.80; Ru 0.00 -0.57 6.80; Ru -4.26 -3.88 3.69; Ru -2.13 0.93 6.45; Ru 2.13 0.93 6.45; Ru -2.13 -4.00 -5.16; Ru 2.13 -4.00 -5.16; Ru 0.00 -2.87 -6.26; Ru 2.13 1.24 -6.47; Ru -2.13 1.24 -6.47; Ru 0.00 4.23 -5.51; Ru 0.00 -3.18 6.25; Ru -2.13 -4.31 5.17; Ru 2.13 -4.31 5.17; Ru 0.00 2.05 7.54; Ru 0.00 2.38 -7.58; Ru 4.26 3.93 5.51; Ru -4.26 -0.26 -6.81; Ru -4.26 -0.58 6.81; Ru -4.26 -2.87 -6.26; Ru -2.13 3.54 7.02; Ru 2.13 3.54 7.02; Ru 4.26 4.24 -5.51; Ru -4.26 -3.18 6.26; Ru -2.13 3.84 -7.02; Ru 2.13 3.84 -7.02; Ru -2.13 -0.66 -8.30; Ru 2.13 -0.66 -8.30; Ru -2.13 -0.99 8.31; Ru 2.13 -0.99 8.31; Ru -2.13 -3.26 -7.76; Ru 2.13 -3.26 -7.76; Ru -2.13 -3.59 7.78; Ru 2.13 -3.59 7.78; Ru 4.26 2.05 7.56; Ru 4.26 2.38 -7.59; Ru 0.00 -2.10 -8.86; Ru 0.00 -2.46 8.90; Ru 0.00 4.66 8.11; Ru 0.00 0.14 9.40; Ru 0.00 0.51 -9.39; Ru 0.00 -4.77 -8.10; Ru 2.13 1.64 9.05; Ru -2.13 1.64 9.06; Ru -2.13 2.02 -9.12; Ru 2.13 2.02 -9.12; Ru -4.26 -2.10 -8.86; Ru -4.26 -2.46 8.90; Ru 4.26 4.67 8.11; Ru 4.26 0.51 -9.39; Ru -4.26 -4.77 -8.10; Ru 4.26 0.14 9.40; Ru 0.00 2.78 10.16; Ru 2.13 4.24 9.60; Ru -2.13 4.24 9.60; Ru 2.13 4.61 -9.52; Ru -2.13 4.61 -9.52; Ru 0.00 3.15 -10.36; Ru 2.13 -2.48 -10.48; Ru -2.13 -2.48 -10.48; Ru 2.13 -0.04 -10.78; Ru -2.13 -0.04 -10.78; Ru 2.13 -2.84 10.43; Ru -2.13 -2.84 10.43; Ru 2.13 -0.26 10.82; Ru -2.13 -0.26 10.82; Ru 4.26 2.78 10.16; Ru 0.00 -3.96 -10.68; Ru 0.00 -4.36 10.69; Ru 4.26 3.15 -10.36; Ru 0.00 -1.73 11.66; Ru 0.00 0.91 11.98; Ru -4.26 -3.96 -10.68; Ru 2.13 2.40 11.77; Ru -2.13 2.40 11.77; Ru -4.26 -4.36 10.69; Ru -4.26 -1.73 11.66; Ru 4.26 0.91 11.98; Ru 2.13 4.84 -11.91; Ru -2.13 4.84 -11.91"}, "run_times": ["relaxations with the learned potential PET-MAD, which propose the guest's sites, 3 runs (96 to 144 atoms): 162 to 287 s each on 16 vCPUs (AMD EPYC, Intel Xeon).", "r²SCAN relaxation, 14 runs (96 to 145 atoms): 79 to 1,790 s each on 8 vCPUs (AMD EPYC, AMD EPYC 9755, Intel Xeon).", "r²SCAN single point, with a search for lower electronic states, in the DFT code, 2 runs (96 atoms): 659 to 805 s each on 8 vCPUs (AMD EPYC).", "PBEsol stresses of the perfect crystal, for its lattice, in the DFT code (2 atoms): 13 s on 16 vCPUs (AMD EPYC).", "PBEsol single point, with a search for lower electronic states, in the DFT code, 2 runs (96 atoms): 295 to 418 s each on 8 vCPUs (AMD EPYC).", "RPBE stresses of the perfect crystal, for its lattice, in the DFT code (2 atoms): 13 s on 16 vCPUs (AMD EPYC).", "RPBE single point, with a search for lower electronic states, in the DFT code, 2 runs (96 atoms): 255 to 379 s each on 8 vCPUs (AMD EPYC).", "r²SCAN single point, with a search for lower electronic states, in the DFT code, 8 runs (144 to 145 atoms): 950 to 2,981 s each on 16 vCPUs (AMD EPYC, AMD EPYC 9755, Intel Xeon).", "PBEsol single point, with a search for lower electronic states, in the DFT code (144 atoms): 807 s on 16 vCPUs (Intel Xeon).", "PBEsol single point, with a search for lower electronic states, in the DFT code, 2 runs (144 atoms): 25 to 36 s each on one H200.", "RPBE single point, with a search for lower electronic states, in the DFT code (144 atoms): 1,184 s on 16 vCPUs (Intel Xeon).", "RPBE single point, with a search for lower electronic states, in the DFT code, 2 runs (144 atoms): 23 to 73 s each on one H200.", "r²SCAN relaxation (144 atoms): 37 s on one H200.", "r²SCAN relaxation, 4 runs (144 to 145 atoms): 1,631 to 5,435 s each on 16 vCPUs (Intel Xeon).", "r²SCAN single point, with a search for lower electronic states, in the DFT code (144 atoms): 160 s on one H200.", "r²SCAN single point, with a search for lower electronic states, in the DFT code, 2 runs (144 atoms): 213 to 247 s each on one H100.", "PBEsol single point, with a search for lower electronic states, in the DFT code (144 atoms): 39 s on one H100.", "RPBE single point, with a search for lower electronic states, in the DFT code (144 atoms): 73 s on one H100."]}